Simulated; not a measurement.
{"formula": "FrTlH", "space_group": "R-3m", "property": "orbital make-up of the electronic states", "method": {"name": "r²SCAN+rVV10, with Löwdin's projections of the states", "program": "our DFT code", "known_error": "In our tests on 61 crystals, our DFT code and VASP agreed within 0.05 eV on a centre and 1 point on a share nine times in ten, but another choice of orbitals often changes a share by 10 to 60% of itself, and typically moves a centre by 0.1 eV, or by 0.3 for an early metal's d and 0.7 for a metal's p."}, "notes": ["Our DFT code projects the states on free atoms' orbitals, made orthogonal by Löwdin's method, and our own script averages over energy, so counts and shares are approximate.", "A shell's centre is the mean energy of the middle 80% of its filled states, over all its element's atoms, and its marks are the means around their 10% and 90% points. Its count includes its share of the bonds, so a formally empty shell has one too.", "Energies are from the Fermi level, and states are counted down to −12 eV, or −17 for Tl 6s and Tl 6p. A shell may have gaps between its marks, so its centre is a mean and needn't be a level. Weight in a distant band can pull a mark far out, and the centre too.", "Densities of states are of both spins, and are converged to about 5%, except beside narrow peaks and in dips. Those at the Fermi level are averaged over about 0.1 eV, so beside a steep edge they take in its tail.", "The empty d shell of Fr isn't projected on, though those of Ca, Sr and Ba are. So the other atoms' figures take in part of that weight, and can read up to about a fifth higher than they would beside one of those three.", "The rest of the states lies in shells that aren't named, such as most elements' outer s, or in no orbital, as between the atoms. Most metals' empty p shells aren't projected on, so their neighbours' counts and shares take in part of that weight.", "These states are calculated without spin–orbit coupling, which would split Tl 6p.", "The remaining notes are on the crystal's structure and ground state.", "Nearly all the compounds of Fr from which the hull is built are copies of like elements' compounds, so a missing competing phase is likelier than usual.", "The ground state's two gaps alone don't show whether spin–orbit coupling has inverted the bands."], "caution": "The crystal's structure or ground state is in some doubt; see the notes after the results.", "structure": {"cell": {"a": 5.427, "c": 23.309}, "sites": [["Fr", "6c", 0, 0, 0.1025], ["Tl", "6c", 0, 0, 0.3273], ["H", "6c", 0, 0, 0.2412]], "relaxed_in": "r²SCAN+rVV10", "starting_structure": "a guess, made by putting other elements into another crystal's structure, with its cell estimated from like compounds, by learned potentials and a fit to DFT's volumes"}, "values": {"filled_shells": {"Tl 6s": {"electrons_per_atom": 1.5, "centre_eV": -6.37, "lower_mark_eV": -9.1, "upper_mark_eV": -2.7}, "Tl 6p": {"electrons_per_atom": 2.0, "centre_eV": -2.57, "lower_mark_eV": -8.3, "upper_mark_eV": -0.5}, "H 1s": {"electrons_per_atom": 1.3, "centre_eV": -3.56, "lower_mark_eV": -8.0, "upper_mark_eV": -2.5}}, "states_at_the_fermi_level_per_eV_per_atom": 0.063, "mean_states_per_eV_per_atom_in_ranges_from_the_fermi_level": {"−1.5 to 0 eV": 0.22, "−0.3 to 0 eV": 0.13, "0 to 0.3 eV": 0.045, "0 to 1.5 eV": 0.34}, "shares_at_the_fermi_level_percent": {"Tl 6p": 94, "Tl 6s": 1, "the rest": 6}, "states_at_the_fermi_level_per_eV_per_atom_of_its_element": {"Tl 6s": 0.001, "Tl 6p": 0.18, "H 1s": 0.0}}, "ground_state": {"method": "r²SCAN+rVV10", "program": "our DFT code", "energy_above_hull_meV_per_atom": 0, "magnetic_order": "none"}, "notes_on_the_results": {"notes": ["Within 1.5 eV of the Fermi level the density of states, per eV and atom and averaged over about 0.1 eV, is highest (0.77) at +1.25 eV. Unaveraged, it is under 0.002, as in a gap or a very light band, from about −2.02 to −1.47 eV.", "The remaining notes are on the crystal's structure and ground state.", "The ground state's bands, in r²SCAN+rVV10, touch or overlap only slightly, and that functional can close a real gap."]}, "run_times": {"this_property": ["Our DFT code, r²SCAN+rVV10 single point with density of states (6 atoms, 8×8×8 k-mesh, 14×14×14 k-mesh for the density of states): 13 s on 16 vCPUs (AMD EPYC)."]}}